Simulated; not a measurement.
{"property": "cleavage with guests", "host": "Al2O3", "host_structure": "corundum-type", "plane": "(0 1 -1 2)", "guest": "Ti on Al sites", "coverage": "2.05 per nm², which is 1 in 2 of the plane's own cells", "series": ["The cleavage of corundum-type Al2O3 on (0 1 -1 2), with guests on Al sites, 1 in 2 cells", "The cleavage of corundum-type Al2O3 on (0 1 -1 2), with Ti on Al sites"], "definition": "The guests lie in an ordered sheet at the cut. The work of separation is the energy to part the crystal at a cut, per unit area, and so is the sum of the two new faces' energies. The rigid one moves the two sides apart with no atom relaxed, and the traction is its slope with the opening. The relaxed work's change for each guest is the guest's energy on the new face less that in the crystal, which is the segregation energy in Rice and Wang's theory of embrittlement. A negative one weakens the crystal. The number of guests is fixed, as in a fast fracture, and every cell is neutral. The relaxed work takes them from their lowest form in the crystal to their lowest on a face, and the rigid one parts the crystal as it has relaxed around them. The rigid values are those of one cut. The cut one layer further along, or one that leaves the guests on the other half, can be weaker. Other defects of the same atoms in the crystal, such as an interstitial guest beside a vacancy, weren't searched, and may be lower. The z axis is the plane's normal, so a slab's upper face is (0 1 -1 2).", "method": "r²SCAN in VASP 6.6.1 (a patched build), on 60 sites that are 10.4 Å thick, in a cell of 6.99 × 6.99 Å at 94°, with about 12.5 Å of vacuum once they're apart. The learned potential PET-MAD ranked the plane's cuts, of which r²SCAN's lowest was taken, and searched the clean faces for a reconstruction in this cell. It then relaxed the guest from the faces' outermost Al sites, and from each sort of Al site in the crystal, in 50 relaxations. r²SCAN relaxed the lowest forms, and every value and structure here is DFT's. In the crystal the plane's lattice and the cell's lean were held, and its height relaxed on the coarser mesh, so the traction at no opening isn't quite zero. Moments were tried with the guest in the crystal and on a face. Proposed forms in which a layer peels off were left out, since in a metastable crystal they begin another phase. So were clean faces on which the search's heat or hard shakes had put an atom on another element's site, or sunk one metal below another, which takes diffusion. The slab's middle, with 20 of its atoms, was held as in the crystal. The rest was relaxed on 4 k-points, and the energy is on 15 k-points, with Gaussian smearing of 0.07 eV and, where its faces differ, a dipole correction. A relaxation had that only if the slab has a gap and its two vacuum levels differ by over 1 eV. The closed cell has the same points in the plane, and its cut was opened by lengthening its third vector, with fewer points along that as it opens. All values are from plane waves to 600 eV and the PAW datasets Al, O_GW_new and Ti_sv_GW. Stresses were corrected for the basis's Pulay stress. Moments, parallel on each face, were tried on the atoms that lose bonds, in the rigid cut and in any low slab with a gap under 0.6 eV. A magnetic state is given if it's over 4 meV lower, so where moments are just setting in, a traction can be too high by a few per cent of the peak. PBEsol and r²SCAN+rVV10 repeated the key energies, and the traction at r²SCAN's peak, as single points on its structures, strained to their own lattices, but for r²SCAN+rVV10, which is on r²SCAN's. HSE06 repeated the relaxed work on the unstrained structures and 8 k-points, with r²SCAN's change to the finer mesh added. The other functionals had the starting moments of r²SCAN's magnetic states, and tried no others. Bader's charges are from critic2. Neighbours are listed out to 2.26 Å, or to 1.22 times the nearest one's distance if that is more, and gaps are those on the k-mesh. There is no spin–orbit coupling, zero-point motion or temperature.", "known_errors": "Values of this sort haven't been checked against measurements. In a few tests, a finer k-mesh, a thicker slab or single points in a second code, our DFT code, moved a guest's change in the relaxed work by about 0.01 eV, or under 1% of its cell's work. A harder search of 9 random cases moved none by over 0.01 eV. Those forms are included, but a face, or a guest on a site, may have a lower one too. The changes in the rigid work and the traction depend far more on the guest's form, and on how it lies to the cut: with N in AlN, two equally low forms give the first as 0.0 and −1.0 eV. ", "doubts": ["Some of these results are doubtful; see the notes after them."], "change_in_the_relaxed_work_eV_per_guest": {"r2SCAN": -0.95, "PBEsol": -0.87, "r2SCAN+rVV10": -0.95, "HSE06": -0.82}, "agreement_on_that_change": "The methods agree on the sign. They span 0.13 eV, or 14% of their mean size.", "change_in_the_relaxed_work_percent": {"r2SCAN": -7.9, "PBEsol": -7.7, "r2SCAN+rVV10": -7.1, "HSE06": -7.5}, "change_in_the_rigid_work_eV_per_guest": {"r2SCAN": -0.92, "PBEsol": -0.82, "r2SCAN+rVV10": -0.91}, "change_in_the_peak_traction_percent": {"r2SCAN": -6.1, "PBEsol": -5.2, "r2SCAN+rVV10": -5.8}, "agreement_on_the_traction's_change": "The methods agree on the sign. They span 0.9 percentage points, or 16% of their mean size.", "relaxed_work_of_separation_J_per_m2": {"with_guests": {"r2SCAN": 3.63, "PBEsol": 3.39, "r2SCAN+rVV10": 4.08, "HSE06": 3.37}, "clean": {"r2SCAN": 3.94, "PBEsol": 3.68, "r2SCAN+rVV10": 4.4, "HSE06": 3.64}}, "peak_traction_GPa": {"with_guests": {"r2SCAN": 40.5, "PBEsol": 38.1, "r2SCAN+rVV10": 41.8}, "clean": {"r2SCAN": 43.1, "PBEsol": 40.2, "r2SCAN+rVV10": 44.4}}, "cut": {"bonds_broken_in_the_cell": "8 Al–O of 1.86 Å", "outermost_atoms": "4 O on both faces", "gap_between_its_atomic_planes_ang": 1.35}, "perfect_crystal_r2SCAN": {"space_group": "R-3c (167)", "conventional_cell_to_which_the_indices_refer": {"a_ang": 4.755, "c_ang": 12.986, "gamma": 120.0}, "gap_eV": 7.19, "atoms": [{"element": "O", "neighbours_ang": "2 Al at 1.855, 2 Al at 1.967", "bader_charge_e": -1.68}, {"element": "Al", "neighbours_ang": "3 O at 1.855, 3 O at 1.967", "bader_charge_e": 2.52}]}, "guest_in_the_crystal_r2SCAN": {"distance_from_the_cut's_middle_ang": 1.02, "neighbours_ang": "1 O at 1.909, 1 O at 1.981, 1 O at 1.991, 2 O at 2.059, 1 O at 2.091", "bader_charge_e": 2.0, "moment_muB": 0.82, "expansion_along_the_normal_ang": 0.08, "gap_eV": 0.95, "starts_on_the_coarser_mesh": [{"start": "one of the search's", "energy_eV": 0.65, "distance_from_the_cut's_middle_ang": 1.03, "neighbours_ang": "2 O at 1.952, 1 O at 1.966, 2 O at 2.060, 1 O at 2.079"}, {"start": "a trial of moments on every atom", "ended": "as the one given"}, {"start": "a shake of the best", "energy_eV": 0.0}], "structure": {"cell_ang": [[4.755, -5.126, 0.0], [4.755, 5.126, 0.0], [-2.378, -1.492, 10.517]], "atoms_ang": ["O -1.645 6.345 0.694", "O -0.719 3.771 0.687", "Al 2.402 -0.574 1.078", "Al 0.002 7.099 1.065", "O 0.923 5.653 1.768", "O 1.448 3.095 1.765", "Al 2.378 1.659 2.477", "Al -0.017 9.338 2.493", "O 3.098 5.001 2.852", "O 4.030 2.403 2.859", "O 0.729 4.128 4.187", "O 1.646 1.567 4.181", "Al 4.754 -2.785 4.542", "Al 2.373 4.908 4.548", "O 3.298 3.461 5.256", "O 3.833 0.886 5.242", "Al 4.751 -0.553 5.968", "Al 2.381 7.138 5.960", "O 5.492 2.788 6.315", "O 6.399 0.232 6.318", "O 3.147 1.898 7.625", "O 4.001 -0.647 7.664", "Al 7.136 -4.998 8.018", "Al 4.780 2.701 8.011", "O 5.671 1.273 8.767", "O 6.142 -1.231 8.696", "Al 4.772 4.933 9.484", "O 7.861 0.566 9.835", "O 8.873 -1.956 9.865", "O 3.110 6.326 0.679", "O 3.976 3.745 0.801", "Al 7.111 -0.574 1.053", "Al 4.758 7.106 1.038", "O 5.676 5.654 1.756", "O 6.214 3.094 1.753", "Al 7.137 1.649 2.479", "Al 4.761 9.330 2.482", "O 7.863 4.981 2.829", "O 8.782 2.423 2.830", "O 5.483 4.133 4.185", "O 6.406 1.574 4.186", "Al 9.512 -2.790 4.548", "Al 7.132 4.902 4.540", "O 8.054 3.455 5.249", "O 8.589 0.897 5.262", "Al 9.504 -0.551 5.968", "Al 7.134 7.135 5.954", "O 10.238 2.781 6.322", "O 11.153 0.219 6.316", "O 7.854 1.922 7.680", "O 8.774 -0.653 7.688", "Al 11.885 -4.967 8.025", "Al 9.493 2.710 8.027", "O 10.411 1.234 8.718", "O 10.978 -1.309 8.744", "Al 11.885 -2.757 9.486", "Al 9.513 4.927 9.474", "O 12.616 0.494 9.862", "O 13.549 -2.010 9.836", "Ti 7.163 -2.731 9.515"]}}, "guest_on_a_face_r2SCAN": {"face": "upper", "height_over_the_host's_outermost_atom_ang": -0.22, "neighbours_ang": "1 O at 1.844, 1 O at 1.863, 2 O at 2.112, 1 O at 2.183", "bader_charge_e": 1.93, "moment_muB": 0.76, "slab_gap_eV": 1.26, "ionisation_energy_of_the_highest_filled_level_which_may_be_a_surface_state_eV": {"upper_face": 3.43, "lower_face": 3.68}, "moment_muB_per_cell": 1.0, "starts_on_the_coarser_mesh": [{"start": "one of the search's", "energy_eV": 0.62, "face": "upper", "height_over_the_host's_outermost_atom_ang": -0.21, "neighbours_ang": "1 O at 1.832, 1 O at 1.854, 1 O at 2.103, 1 O at 2.124, 1 O at 2.189"}, {"start": "a trial of moments", "ended": "as the one given"}, {"start": "a shake of the best", "energy_eV": 0.0}], "structure": {"cell_ang": [[4.755, -5.126, 0.0], [4.755, 5.126, 0.0], [0.0, 0.0, 21.6]], "atoms_ang": ["O -1.614 6.248 6.293", "O -0.764 3.685 6.293", "Al 2.515 -0.547 6.701", "Al -0.138 7.142 6.701", "O 0.930 5.665 7.220", "O 1.447 3.102 7.220", "Al 2.359 1.656 7.986", "Al 0.018 9.345 7.986", "O 3.112 4.961 8.424", "O 4.021 2.398 8.424", "O 0.728 4.131 9.728", "O 1.649 1.568 9.728", "Al 4.755 -2.787 10.085", "Al 2.378 4.902 10.085", "O 3.299 3.456 10.793", "O 3.834 0.893 10.793", "Al 4.755 -0.554 11.501", "Al 2.378 7.135 11.501", "O 5.484 2.780 11.858", "O 6.405 0.217 11.858", "O 3.107 1.937 13.209", "O 4.005 -0.599 13.154", "Al 7.113 -4.978 13.584", "Al 4.767 2.697 13.590", "O 5.669 1.272 14.370", "O 6.182 -1.263 14.327", "Al 4.634 4.933 14.876", "O 7.883 0.662 15.280", "O 8.853 -1.820 15.430", "O 3.141 6.248 6.294", "O 3.991 3.685 6.293", "Al 7.270 -0.547 6.701", "Al 4.618 7.142 6.701", "O 5.686 5.665 7.220", "O 6.203 3.102 7.220", "Al 7.115 1.656 7.986", "Al 4.774 9.345 7.986", "O 7.867 4.962 8.424", "O 8.777 2.398 8.424", "O 5.484 4.131 9.728", "O 6.405 1.568 9.728", "Al 9.511 -2.787 10.085", "Al 7.133 4.902 10.085", "O 8.054 3.456 10.793", "O 8.590 0.893 10.793", "Al 9.511 -0.554 11.501", "Al 7.133 7.135 11.501", "O 10.239 2.780 11.858", "O 11.160 0.217 11.858", "O 7.882 1.933 13.149", "O 8.769 -0.654 13.177", "Al 11.873 -4.991 13.588", "Al 9.565 2.665 13.600", "O 10.423 1.188 14.325", "O 10.984 -1.319 14.335", "Al 12.031 -2.787 14.861", "Al 9.420 4.854 14.850", "O 12.693 0.568 15.380", "O 13.530 -1.934 15.271", "Ti 7.313 -2.811 15.214"]}}, "clean_slab_r2SCAN": {"slab_gap_eV": 4.82, "ionisation_energy_of_the_highest_filled_level_which_may_be_a_surface_state_eV": 6.54, "largest_move_from_the_crystal's_sites_ang": 0.17}, "rigid_opening_with_guests_r2SCAN": {"columns": ["opening_ang", "energy_J_per_m2", "traction_GPa", "gap_eV", "largest_moment_muB"], "rows": ["0 | 0.0 | -0.04 | 0.95 | 0.82", "0.25 | 0.566 | 36.5 | 1.0 | 0.83", "0.4 | 1.153 | 40.5 | 1.02 | 0.83", "0.45 | 1.355 | 40.3 | 1.02 | 0.83", "0.65 | 2.124 | 35.9 | 1.03 | 0.83", "0.9 | 2.914 | 27.2 | 1.04 | 0.83", "1.4 | 3.892 | 13.2 | 0.96 | 0.82", "2.2 | 4.492 | 3.75 | 0.6 | 0.81", "apart | 4.721 | – | 0.9 | 0.81"]}, "rigid_opening_clean_r2SCAN": {"columns": ["opening_ang", "energy_J_per_m2", "traction_GPa", "gap_eV"], "rows": ["0 | 0.0 | -0.03 | 7.19", "0.25 | 0.601 | 38.8 | 6.73", "0.4 | 1.225 | 43.1 | 6.26", "0.45 | 1.44 | 42.9 | 6.1", "0.65 | 2.259 | 38.2 | 5.46", "0.9 | 3.101 | 29.1 | 4.77", "1.4 | 4.142 | 14.0 | 3.81", "2.2 | 4.78 | 4.02 | 3.18", "apart | 5.023 | – | 3.42"]}, "notes_on_the_results": {"doubts": ["The clean slab's relaxation reaches its held middle, whose bonds changed by up to 2.1% and whose forces reach 0.5 eV/Å. So a thicker slab may give a lower work."]}, "run_times": ["r²SCAN relaxation of the crystal, in VASP (10 atoms): 215 s on 32 vCPUs (Intel Xeon).", "a search of cuts and their faces on the learned potential PET-MAD (30 atoms): 221 s on 16 vCPUs (AMD EPYC).", "r²SCAN relaxation of a slab, in VASP (30 atoms): 1,059 s on 16 vCPUs (Intel Xeon).", "r²SCAN relaxation of a slab, from a shake, in VASP (30 atoms): 565 s on 16 vCPUs (AMD EPYC).", "a search of faces in a wider cell on the learned potential PET-MAD (60 atoms): 406 s on 16 vCPUs (Intel Xeon).", "r²SCAN relaxation of a slab, in VASP, 3 runs (60 atoms): 320 to 1,980 s each on 32 vCPUs (AMD EPYC, Intel Xeon).", "r²SCAN relaxation of a slab, from a shake, in VASP, 2 runs (60 atoms): 2,102 to 4,285 s each on 32 vCPUs (AMD EPYC).", "a search of a guest's sites on the learned potential PET-MAD (60 atoms): 336 s on 16 vCPUs (AMD EPYC).", "r²SCAN single point of the closed cell, in VASP, 5 runs (60 atoms): 110 to 1,866 s each on 32 vCPUs (AMD EPYC, Intel Xeon).", "r²SCAN single point of a slab, in VASP, 6 runs (60 atoms): 356 to 5,505 s each on 32 vCPUs (AMD EPYC, Intel Xeon).", "r²SCAN single point of a partly opened cut, in VASP, 14 runs (60 atoms): 324 to 3,729 s each on 32 vCPUs (AMD EPYC, Intel Xeon).", "PBEsol relaxation of the crystal, in VASP (10 atoms): 32 s on 32 vCPUs (AMD EPYC).", "PBEsol single point of the closed cell, in VASP, 2 runs (60 atoms): 325 to 1,835 s each on 32 vCPUs (AMD EPYC).", "PBEsol single point of a slab, in VASP, 4 runs (60 atoms): 357 to 1,016 s each on 32 vCPUs (AMD EPYC, Intel Xeon).", "PBEsol single point of a partly opened cut, in VASP, 2 runs (60 atoms): 355 to 1,746 s each on 32 vCPUs (AMD EPYC).", "r²SCAN+rVV10 single point of the closed cell, in VASP, 2 runs (60 atoms): 525 to 1,719 s each on 32 vCPUs (Intel Xeon).", "r²SCAN+rVV10 single point of a slab, in VASP, 4 runs (60 atoms): 544 to 1,804 s each on 32 vCPUs (AMD EPYC, Intel Xeon).", "r²SCAN+rVV10 single point of a partly opened cut, in VASP, 2 runs (60 atoms): 859 to 1,789 s each on 32 vCPUs (AMD EPYC).", "HSE06 single point of the closed cell, in VASP, 2 runs (60 atoms): 3,946 to 16,987 s each on 32 vCPUs (AMD EPYC).", "HSE06 single point of a slab, in VASP, 2 runs (60 atoms): 3,462 to 23,825 s each on 32 vCPUs (AMD EPYC).", "r²SCAN relaxation of the crystal with its guest, in VASP, 2 runs (60 atoms): 1,035 to 9,354 s each on 32 vCPUs (AMD EPYC).", "r²SCAN relaxation of the crystal with its guest, from a shake, in VASP (60 atoms): 5,778 s on 32 vCPUs (AMD EPYC)."]}